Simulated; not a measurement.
{"formula": "Ra3Y2MoO9", "space_group": "P-3m1", "property": "band gap", "method": {"name": "HSE06, without phonons or spin–orbit coupling, but for the values that name the coupling", "program": "dft", "known_error": "In our tests on 25 oxides of early transition metals to which it gave 2 to 4 eV, HSE06 missed the measured gap, mostly an edge of absorption, by 0.4 eV on average, and was usually too wide."}, "notes": ["The change that spin–orbit coupling makes to the gap is from HSE06 made self-consistent with it.", "The remaining notes are on the crystal's structure and ground state.", "Nearly all the compounds of Ra from which the hull is built are copies of like elements' compounds, so a missing competing phase is likelier than usual."], "structure": {"cell": {"a": 6.092, "c": 7.446}, "sites": [["Ra", "1a", 0, 0, 0], ["Ra", "2d", "1/3", "2/3", 0.3229], ["Y", "2d", "1/3", "2/3", 0.8319], ["Mo", "1b", 0, 0, 0.5], ["O", "3e", 0.5, 0, 0], ["O", "6i", 0.1506, 0.8494, 0.6481]], "relaxed_in": "r²SCAN", "starting_structure": "a guess, made by putting other elements into another crystal's structure, with its cell estimated from like compounds, by learned potentials and a fit to DFT's volumes"}, "values": {"band_gap_eV": 3.24, "gap_type": "indirect", "valence_top_at": "A", "conduction_bottom_at": "L", "least_direct_gap_eV": 3.33, "least_direct_gap_at": "Γ", "band_gap_with_spin_orbit_eV": 3.19, "least_direct_gap_with_spin_orbit_eV": 3.24}, "ground_state": {"method": "r²SCAN", "program": "dft", "energy_above_hull_meV_per_atom": 0, "band_gap_eV": 2.32, "band_gap_with_spin_orbit_eV": 2.27, "magnetic_order": "none"}, "run_times": {"this_property": ["HSE06 single point with band energies, 2 runs (15 atoms): 11 s (18 k-points, bands at 1 k-point) and 36 s (36 k-points, bands at 3 k-points) on 16 vCPUs (Intel Xeon).", "HSE06+SOC single point with band energies (15 atoms, 18 k-points, bands at 1 k-point): 5.4 min on 32 vCPUs (Intel Xeon).", "Together these used 3.1 vCPU-hours."]}}